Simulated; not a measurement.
{"material": "P-6m2 MoC(11-20) on Pbcn CaNb₂O₆(100)", "family": "metals on semiconductors and insulators", "design": {"substrate": "CaNb2O6", "film": "MoC", "fit": 1}, "method": "One abrupt interface between two stoichiometric slabs in vacuum, at 0 K, with the film strained to the substrate. Indices are on the axes of each space group's standard setting. Each crystal was relaxed beforehand in r²SCAN+rVV10 in VASP. The learned potential PET-MAD ranked its faces and endings, and with D3 chose the arrangement, and but for magnetic metals and some other magnets set the film's thinning and inner displacements and each slab's far face, which DFT holds as they are. r²SCAN+rVV10 in our DFT code (PAW, 480 eV, dipole correction) relaxed up to 6 Å on each side of the interface, and the same atoms of each slab alone, for up to three pairs of endings. The values are those of the pair with the highest work of separation less the cost of its two cuts, which is the potential's less what the bare slabs gain in DFT. Band edges are those of the unstrained bulk crystals in HSE06, plus any spin–orbit shift from r²SCAN in VASP, lined up by the atoms' potentials in each slab's middle, and followed to the interface along any field there.", "check_against_measurements": {"summary": "The barriers were compared with published measurements on 249 pairs, whatever face was measured and with a pair's two barriers related by its measured gap, and were 0.45 eV off for electrons and 0.53 for holes (root mean square), with the largest misses on wide gaps. Their differences between two substrates under one metal beat predicting none, though for electrons only narrowly without the gaps of over 5 eV, but those between two metals on one substrate didn't: they were 0.44 eV off against 0.38, though 70% of those measured at 0.2 eV or more had the right sign. The works were compared with those of 62 pairs, mostly from liquid drops on ceramics or glass and then raised by 28% (the median by which the solid metals' calculated surface energies exceed their liquids' measured surface tensions), and were 0.76 J/m² too high on average, most of all on nitrides, SiC and diamond, and their differences were worse than predicting none (1.04 against 0.54 J/m²). The dipole is unchecked. Where two metals' barriers were calculated to differ by 0.65 eV or more, the measured difference was typically a third of that, so a ranking of metals is the calculation's, and may not hold in real contacts. The 25 electron barriers that were calculated at 0.6 eV or less, with 1.5 eV or more for holes, were 0.5 eV too low on average. About a fifth of the library was added after this comparison: most of its magnets, ordered alloys and semimetals, every crystal of over 24 atoms, and those with Pr, Nd or a noble gas. Eleven electron barriers with those metals, seven of them Cr's, were then 0.77 eV off, or 0.43 without Cr on BN, which was 2.2 eV too low. Three more were stopped unfinished.", "properties": {"electron barrier": {"bar": "missed, with an error in a change of substrate of 0.63 eV, against a bar of 0.40 and 1.31 for predicting no change", "least_change_taken_as_resolved": "0.65 eV"}, "hole barrier": {"bar": "missed, with an error in a change of substrate of 0.80 eV, against a bar of 0.40 and 1.71 for predicting no change", "least_change_taken_as_resolved": "0.8 eV"}}, "failed": {"a barrier's change between two metals on one substrate": "an error of 0.44 eV, against a bar of 0.40 and 0.38 for predicting no change", "work of separation": "an error in a change of 1.04 J/m², against a bar of 0.45 and 0.54 for predicting no change"}}, "known_limit": "Against measurements of liquid metals on crystals with a gap, this method's works of separation did worse than predicting no change. They are those of ideal, clean faces, and can be many times the measured ones, above all on diamond, SiC and nitrides.", "warnings": ["Only those faces of CaNb₂O₆ that have small cells were tried, so it may have one of lower energy.", "Nothing tests how far the two crystals would react in time, or whether this interface could be grown. Other faces, endings or oxygen contents can give very different values."], "caution": "Some of these results are doubtful; see the notes after them.", "substrate": {"formula": "CaNb2O6", "space_group": "Pbcn", "lattice_lengths_A": [14.981, 5.737, 5.206], "face": "(100)", "cells_in_the_ending": 1, "outer_planes_before_relaxing": "Ca, O₄ at 1.4 Å, Nb₂ at 2.5 Å (the cut goes through a plane of Ca₂, and leaves it partly filled, with Ca)", "on_the_relaxed_bare_face": "each element's outermost atom lies at a depth of 0.0 Å for Ca, 0.8 Å for O and 2.0 Å for Nb", "hse06_gap_eV": 5.28, "r2scan_rvv10_gap_without_spin_orbit_coupling_eV": 4.18, "spin_orbit_coupling_included": true, "bare_ionisation_energy_eV": 4.62, "bare_electron_affinity_eV": -0.66}, "film": {"formula": "MoC", "space_group": "P-6m2", "lattice_lengths_A": [2.909, 2.909, 2.82], "face": "(11-20)", "cells_in_the_ending": 1, "outer_planes_before_relaxing": "MoC, MoC at 1.5 Å, MoC at 2.9 Å", "on_the_relaxed_bare_face": "each element's outermost atom lies at a depth of 0.0 Å for Mo and 0.1 Å for C", "note": "The lattice lengths are the unstrained crystal's, and the bare levels the strained film's.", "bare_work_function_eV": 4.33}, "fit": "2 cells of MoC(11-20) on 1 of CaNb₂O₆(100), with [1-100] along [001], in 29.9 Å² and 86 atoms; the film is strained by +3.3% and +1.7% in the plane and −1.5% along its normal", "values": {"electron_barrier_eV": 1.22, "hole_barrier_eV": 4.06, "work_of_separation_J_per_m2": 1.33, "shortest_distance_across_A": 2.23, "interface_dipole_eV": 3.77}, "standard_errors": {}, "definitions": {"electron_barrier_eV": "The substrate's conduction edge less the Fermi level.", "hole_barrier_eV": "The Fermi level less the substrate's valence edge.", "work_of_separation_J_per_m2": "The energy to part the interface into two relaxed slabs, with the film still strained.", "shortest_distance_across_A": "The shortest distance between an atom of the substrate and one of the film.", "interface_dipole_eV": "How far joining raises the film's levels against the substrate's, from where a common vacuum level puts them."}, "search": ["the learned potential PET-MAD, with D3's dispersion, relaxed 32 placings, and has a work of separation of 1.59 J/m² for this one", "CaNb₂O₆ ends, before relaxing and in one cell of its face, in Ca, O₄ at 1.4 Å, Nb₂ at 2.5 Å (the cut goes through a plane of Ca₂, and leaves it partly filled, with Ca)", "MoC ends, before relaxing and in one cell of its face, in MoC, MoC at 1.5 Å, MoC at 2.9 Å"], "other_endings": [], "bonding": "shortest distance across 2.23 Å (Mo–O, the film's atom first); contacts within 1.17 times their covalent radii and 0.7 Å of both atoms' shortest: Mo–O 3.3 per nm² at 2.23 Å, C–Ca 3.3 per nm² at 2.38 Å", "structure": {"cell_A": [[5.206, 0.0, 0.0], [0.0, 5.737, 0.0], [0.0, 0.0, 46.08]], "symbols": "Ca O O O O Nb Nb O O O O Nb Nb O O O O Ca Ca O O O O Nb Nb O O O O Nb Nb O O O O Ca Ca O O O O Nb Nb O O O O Nb Nb O O O O Ca Mo C Mo C Mo C Mo C Mo C Mo C Mo C Mo C Mo C Mo C Mo C Mo C Mo C Mo C Mo C Mo C", "substrate_atoms": 54, "positions_from_the_learned_potential_A": [[3.98, 4.19, 6.59], [3.17, 2.34, 7.38], [0.58, 3.45, 7.51], [5.06, 0.3, 7.58], [2.55, 5.35, 7.68], [3.65, 1.12, 8.57], [1.05, 4.71, 8.68], [1.94, 0.84, 9.76], [4.55, 4.96, 9.81], [4.55, 2.09, 9.99], [1.95, 3.67, 10.04], [1.04, 1.8, 11.18], [3.65, 3.94, 11.18], [2.54, 2.48, 12.17], [5.15, 3.26, 12.17], [0.49, 0.54, 12.32], [3.09, 5.2, 12.32], [3.9, 1.29, 13.65], [1.3, 4.45, 13.65], [4.72, 5.2, 14.98], [2.11, 0.54, 14.98], [2.66, 3.26, 15.13], [0.06, 2.48, 15.13], [4.16, 3.94, 16.13], [1.56, 1.79, 16.13], [0.65, 3.66, 17.29], [3.25, 2.08, 17.29], [3.25, 4.95, 17.51], [0.65, 0.79, 17.51], [1.56, 4.66, 18.67], [4.16, 1.07, 18.67], [0.06, 5.35, 19.66], [2.66, 0.39, 19.66], [2.11, 3.41, 19.81], [4.72, 2.33, 19.81], [1.3, 1.58, 21.14], [3.9, 4.16, 21.14], [3.09, 2.33, 22.47], [0.49, 3.41, 22.47], [5.15, 0.39, 22.62], [2.54, 5.35, 22.62], [3.64, 1.1, 23.62], [1.03, 4.7, 23.57], [1.96, 0.85, 24.75], [4.5, 4.96, 24.78], [4.52, 2.15, 24.96], [1.9, 3.72, 25.1], [1.03, 1.82, 26.17], [3.61, 3.96, 26.13], [2.41, 2.54, 27.4], [5.0, 3.12, 27.09], [0.47, 0.4, 26.99], [3.21, 5.13, 27.52], [1.13, 4.43, 28.13], [0.81, 5.38, 39.49], [2.24, 1.07, 39.4], [3.28, 5.38, 38.19], [4.99, 1.07, 38.19], [0.69, 5.38, 36.73], [2.43, 1.08, 36.73], [3.3, 5.38, 35.32], [5.03, 1.08, 35.31], [0.7, 5.39, 33.87], [2.43, 1.08, 33.87], [3.29, 5.38, 32.44], [5.02, 1.09, 32.47], [0.68, 5.4, 31.05], [2.44, 1.08, 30.95], [3.47, 5.41, 29.64], [4.87, 1.08, 29.79], [0.81, 2.51, 39.49], [2.24, 3.94, 39.4], [3.28, 2.51, 38.19], [4.99, 3.94, 38.19], [0.69, 2.51, 36.73], [2.43, 3.94, 36.73], [3.3, 2.51, 35.32], [5.03, 3.95, 35.31], [0.7, 2.52, 33.86], [2.42, 3.94, 33.87], [3.29, 2.52, 32.43], [5.02, 3.94, 32.48], [0.68, 2.51, 31.01], [2.39, 3.94, 30.94], [3.39, 2.5, 29.6], [4.81, 3.93, 29.9]], "relaxed_positions_A": [[3.98, 4.19, 6.59], [3.17, 2.34, 7.38], [0.58, 3.45, 7.51], [5.06, 0.3, 7.58], [2.55, 5.35, 7.68], [3.65, 1.12, 8.57], [1.05, 4.71, 8.68], [1.94, 0.84, 9.76], [4.55, 4.96, 9.81], [4.55, 2.09, 9.99], [1.95, 3.67, 10.04], [1.04, 1.8, 11.18], [3.65, 3.94, 11.18], [2.54, 2.48, 12.17], [5.15, 3.26, 12.17], [0.49, 0.54, 12.32], [3.09, 5.2, 12.32], [3.9, 1.29, 13.65], [1.3, 4.45, 13.65], [4.72, 5.2, 14.98], [2.11, 0.54, 14.98], [2.66, 3.26, 15.13], [0.06, 2.48, 15.13], [4.16, 3.94, 16.13], [1.56, 1.79, 16.13], [0.65, 3.66, 17.29], [3.25, 2.08, 17.29], [3.25, 4.95, 17.51], [0.65, 0.79, 17.51], [1.56, 4.66, 18.67], [4.16, 1.07, 18.67], [0.06, 5.35, 19.66], [2.66, 0.39, 19.66], [2.11, 3.41, 19.81], [4.72, 2.33, 19.81], [1.3, 1.58, 21.14], [3.9, 4.16, 21.14], [3.09, 2.33, 22.47], [0.49, 3.41, 22.47], [5.15, 0.39, 22.62], [2.54, 5.35, 22.62], [3.64, 1.09, 23.64], [1.03, 4.69, 23.6], [1.97, 0.83, 24.76], [4.52, 4.96, 24.79], [4.55, 2.13, 24.96], [1.92, 3.73, 25.08], [1.03, 1.81, 26.17], [3.61, 3.98, 26.17], [2.41, 2.56, 27.34], [5.01, 3.14, 27.11], [0.5, 0.41, 27.06], [3.22, 5.15, 27.53], [1.17, 4.41, 28.18], [0.89, 5.43, 39.59], [2.33, 1.12, 39.51], [3.37, 5.43, 38.3], [5.07, 1.12, 38.3], [0.78, 5.43, 36.84], [2.52, 1.12, 36.84], [3.39, 5.43, 35.42], [5.12, 1.13, 35.42], [0.79, 5.43, 33.99], [2.51, 1.13, 33.99], [3.38, 5.43, 32.55], [5.11, 1.13, 32.57], [0.78, 5.44, 31.15], [2.52, 1.12, 31.09], [3.51, 5.44, 29.73], [4.97, 1.12, 29.91], [0.89, 2.56, 39.59], [2.33, 3.99, 39.51], [3.37, 2.56, 38.3], [5.07, 3.99, 38.3], [0.78, 2.56, 36.84], [2.52, 3.99, 36.84], [3.39, 2.56, 35.42], [5.12, 3.99, 35.42], [0.79, 2.56, 33.98], [2.51, 3.99, 33.98], [3.38, 2.56, 32.54], [5.1, 4.0, 32.57], [0.77, 2.56, 31.13], [2.49, 4.0, 31.06], [3.48, 2.53, 29.72], [4.89, 3.97, 29.99]], "largest_force_eV_per_A": 0.042}, "notes_on_the_results": {"warnings": ["CaNb₂O₆'s bare levels, and so the dipole, are those of its partly filled plane, and may be far from a real surface's. So may the line-up, where the crystals hardly bond."]}, "run_times": ["structure search with the learned potential PET-MAD and D3 (86 atoms): 230 s on 16 vCPUs (AMD EPYC).", "r²SCAN+rVV10 potentials and edges of a bulk crystal in our DFT code (36 atoms): 12 s on 16 vCPUs (AMD EPYC).", "HSE06 band edges of a bulk crystal in our DFT code (36 atoms): 21 s on 60 vCPUs (AMD EPYC).", "r²SCAN+rVV10 relaxation of a slab in our DFT code (86 atoms): 671 s on 16 vCPUs (Intel Xeon).", "r²SCAN+rVV10 single point of a slab in our DFT code, 3 runs (32 to 86 atoms): 29 to 257 s each on 16 vCPUs (AMD EPYC, Intel Xeon).", "r²SCAN+rVV10 relaxation of a slab in our DFT code, 2 runs (32 to 54 atoms): 49 to 79 s each on 16 vCPUs (Intel Xeon)."]}